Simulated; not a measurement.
{"material": "P6₃/mmc Cr₂AlC(0001) on P4/mbm KAlF₄(001)", "family": "metals on semiconductors and insulators", "design": {"substrate": "KAlF4", "film": "Cr2AlC", "fit": 1}, "method": "One abrupt interface between two stoichiometric slabs in vacuum, at 0 K, with the film strained to the substrate. Indices are on the axes of each space group's standard setting. Each crystal was relaxed beforehand in r²SCAN+rVV10 in VASP. The learned potential PET-MAD ranked its faces and endings, and with D3 chose the arrangement, and but for magnetic metals and some other magnets set the film's thinning and inner displacements and each slab's far face, which DFT holds as they are. r²SCAN+rVV10 in our DFT code (PAW, 480 eV, dipole correction) relaxed up to 6 Å on each side of the interface, and the same atoms of each slab alone, for up to three pairs of endings. The values are those of the pair with the highest work of separation less the cost of its two cuts, which is the potential's less what the bare slabs gain in DFT. Band edges are those of the unstrained bulk crystals in HSE06, plus any spin–orbit shift from r²SCAN in VASP, lined up by the atoms' potentials in each slab's middle, and followed to the interface along any field there.", "check_against_measurements": {"summary": "The barriers were compared with published measurements on 249 pairs, whatever face was measured and with a pair's two barriers related by its measured gap, and were 0.45 eV off for electrons and 0.53 for holes (root mean square), with the largest misses on wide gaps. Their differences between two substrates under one metal beat predicting none, though for electrons only narrowly without the gaps of over 5 eV, but those between two metals on one substrate didn't: they were 0.44 eV off against 0.38, though 70% of those measured at 0.2 eV or more had the right sign. The works were compared with those of 62 pairs, mostly from liquid drops on ceramics or glass and then raised by 28% (the median by which the solid metals' calculated surface energies exceed their liquids' measured surface tensions), and were 0.76 J/m² too high on average, most of all on nitrides, SiC and diamond, and their differences were worse than predicting none (1.04 against 0.54 J/m²). The dipole is unchecked. Where two metals' barriers were calculated to differ by 0.65 eV or more, the measured difference was typically a third of that, so a ranking of metals is the calculation's, and may not hold in real contacts. The 25 electron barriers that were calculated at 0.6 eV or less, with 1.5 eV or more for holes, were 0.5 eV too low on average. About a fifth of the library was added after this comparison: most of its magnets, ordered alloys and semimetals, every crystal of over 24 atoms, and those with Pr, Nd or a noble gas. Eleven electron barriers with those metals, seven of them Cr's, were then 0.77 eV off, or 0.43 without Cr on BN, which was 2.2 eV too low. Three more were stopped unfinished.", "properties": {"electron barrier": {"bar": "missed, with an error in a change of substrate of 0.63 eV, against a bar of 0.40 and 1.31 for predicting no change", "least_change_taken_as_resolved": "0.65 eV"}, "hole barrier": {"bar": "missed, with an error in a change of substrate of 0.80 eV, against a bar of 0.40 and 1.71 for predicting no change", "least_change_taken_as_resolved": "0.8 eV"}}, "failed": {"a barrier's change between two metals on one substrate": "an error of 0.44 eV, against a bar of 0.40 and 0.38 for predicting no change", "work of separation": "an error in a change of 1.04 J/m², against a bar of 0.45 and 0.54 for predicting no change"}}, "known_limit": "Against measurements of liquid metals on crystals with a gap, this method's works of separation did worse than predicting no change. They are those of ideal, clean faces, and can be many times the measured ones, above all on diamond, SiC and nitrides.", "warnings": ["Cr₂AlC is taken to have no magnetic order, and so has no spin here, whether or not r²SCAN would give it a moment.", "Nothing tests how far the two crystals would react in time, or whether this interface could be grown. Other faces, endings or oxygen contents can give very different values."], "caution": "Some of these results are doubtful; see the notes after them.", "substrate": {"formula": "KAlF4", "space_group": "P4/mbm", "lattice_lengths_A": [4.982, 4.982, 6.124], "face": "(001)", "cells_in_the_ending": 1, "outer_planes_before_relaxing": "K, F₂ at 1.3 Å (the cut goes through a plane of K₂, and leaves it partly filled, with K)", "on_the_relaxed_bare_face": "each element's outermost atom lies at a depth of 0.0 Å for K, 0.6 Å for F and 2.4 Å for Al", "hse06_gap_eV": 9.7, "r2scan_rvv10_gap_without_spin_orbit_coupling_eV": 8.24, "spin_orbit_coupling_included": false, "bare_ionisation_energy_eV": 7.9, "bare_electron_affinity_eV": -1.8}, "film": {"formula": "Cr2AlC", "space_group": "P6_3/mmc", "lattice_lengths_A": [2.824, 2.824, 12.603], "face": "(0001)", "cells_in_the_ending": 1, "outer_planes_before_relaxing": "Al, Cr at 2.1 Å", "on_the_relaxed_bare_face": "each element's outermost atom lies at a depth of 0.0 Å for Al, 2.1 Å for Cr and 3.1 Å for C", "note": "The lattice lengths are the unstrained crystal's, and the bare levels the strained film's.", "bare_work_function_eV": 4.51}, "fit": "14 cells of Cr₂AlC(0001) on 4 of KAlF₄(001), with [1-100] along [100], in 99.3 Å² and 256 atoms; the film is strained by +1.8% and +0.8% in the plane and −1.1% along its normal", "values": {"electron_barrier_eV": 5.8, "hole_barrier_eV": 3.9, "work_of_separation_J_per_m2": 0.13, "shortest_distance_across_A": 3.66, "interface_dipole_eV": 0.5}, "standard_errors": {}, "definitions": {"electron_barrier_eV": "The substrate's conduction edge less the Fermi level.", "hole_barrier_eV": "The Fermi level less the substrate's valence edge.", "work_of_separation_J_per_m2": "The energy to part the interface into two relaxed slabs, with the film still strained.", "shortest_distance_across_A": "The shortest distance between an atom of the substrate and one of the film.", "interface_dipole_eV": "How far joining raises the film's levels against the substrate's, from where a common vacuum level puts them."}, "search": ["the learned potential PET-MAD, with D3's dispersion, relaxed 32 placings of 2 pairs of endings, and has a work of separation of 0.29 J/m² for this one", "KAlF₄ ends, before relaxing and in one cell of its face, in K, F₂ at 1.3 Å (the cut goes through a plane of K₂, and leaves it partly filled, with K)", "Cr₂AlC ends, before relaxing and in one cell of its face, in Al, Cr at 2.1 Å"], "other_endings": ["in the same DFT with Cr₂AlC ending in Cr, C at 1.1 Å, Cr at 2.1 Å, which ranks 0.05 J/m² behind: electron barrier 6.12 eV, hole barrier 3.58 eV, dipole +0.36 eV and work of separation 0.15 J/m², with a bare work function of 4.68 eV for Cr₂AlC and Cr–K nearest across (its joined cell's furthest atom, of K, moved 0.64 Å)"], "bonding": "shortest distance across 3.66 Å (Al–K, the film's atom first); contacts within 1.17 times their covalent radii and 0.7 Å of both atoms' shortest: Al–K 6.0 per nm² at 3.66–3.75 Å", "structure": {"cell_A": [[4.982, 0.0, 0.0], [0.0, 19.926, 0.0], [0.0, 0.0, 44.8]], "symbols": "K F F Al Al F F F F F F K K F F Al Al F F F F F F K K F F Al Al F F F F F F K K F F Al Al F F F F F F K K F F Al Al F F F F F F K K F F Al Al F F F F F F K K F F Al Al F F F F F F K K F F Al Al F F F F F F K K F F Al Al F F F F F F K K F F Al Al F F F F F F K K F F Al Al F F F F F F K K F F Al Al F F F F F F K Cr C Cr Al Cr C Cr Al Cr C Cr Al Cr C Cr Al Cr C Cr Al Cr C Cr Al Cr C Cr Al Cr C Cr Al Cr C Cr Al Cr C Cr Al Cr C Cr Al Cr C Cr Al Cr C Cr Al Cr C Cr Al Cr C Cr Al Cr C Cr Al Cr C Cr Al Cr C Cr Al Cr C Cr Al Cr C Cr Al Cr C Cr Al Cr C Cr Al Cr C Cr Al Cr C Cr Al Cr C Cr Al Cr C Cr Al Cr C Cr Al Cr C Cr Al", "substrate_atoms": 144, "positions_from_the_learned_potential_A": [[4.97, 2.48, 6.99], [4.96, 19.92, 7.65], [2.48, 2.5, 7.65], [4.97, 19.93, 9.42], [2.48, 2.49, 9.42], [4.02, 1.54, 9.42], [0.94, 3.44, 9.42], [3.44, 4.02, 9.44], [1.52, 0.96, 9.42], [4.98, 0.01, 11.19], [2.48, 2.48, 11.19], [0.0, 2.49, 12.5], [2.49, 0.0, 12.5], [0.0, 0.0, 13.79], [2.49, 2.49, 13.79], [0.0, 0.0, 15.56], [2.49, 2.49, 15.56], [4.04, 1.55, 15.56], [0.94, 3.44, 15.56], [3.44, 4.04, 15.56], [1.55, 0.94, 15.56], [0.0, 0.0, 17.33], [2.49, 2.49, 17.33], [0.0, 2.49, 18.62], [2.49, 0.0, 18.62], [0.06, 19.88, 19.91], [2.44, 2.55, 19.91], [0.02, 0.02, 21.68], [2.52, 2.51, 21.69], [4.05, 1.55, 21.55], [0.99, 3.48, 21.77], [3.46, 4.06, 21.67], [1.57, 0.97, 21.66], [4.97, 0.1, 23.45], [2.59, 2.47, 23.45], [2.48, 19.91, 24.07], [4.97, 7.47, 6.99], [4.96, 4.97, 7.65], [2.48, 7.48, 7.65], [4.97, 4.98, 9.42], [2.48, 7.47, 9.42], [4.02, 6.52, 9.42], [0.94, 8.42, 9.42], [3.44, 9.0, 9.44], [1.52, 5.95, 9.42], [4.98, 4.99, 11.19], [2.48, 7.47, 11.19], [0.0, 7.47, 12.5], [2.49, 4.98, 12.5], [0.0, 4.98, 13.79], [2.49, 7.47, 13.79], [0.0, 4.98, 15.56], [2.49, 7.47, 15.56], [4.04, 6.53, 15.56], [0.94, 8.42, 15.56], [3.44, 9.02, 15.56], [1.55, 5.93, 15.56], [0.0, 4.98, 17.33], [2.49, 7.47, 17.33], [0.0, 7.47, 18.62], [2.49, 4.98, 18.62], [0.06, 4.92, 19.91], [2.43, 7.53, 19.91], [0.02, 5.0, 21.69], [2.52, 7.49, 21.69], [4.05, 6.54, 21.54], [0.99, 8.46, 21.78], [3.46, 9.04, 21.67], [1.57, 5.95, 21.66], [4.96, 5.08, 23.45], [2.6, 7.45, 23.45], [2.48, 4.97, 24.08], [4.97, 12.45, 6.99], [4.96, 9.96, 7.65], [2.48, 12.46, 7.65], [4.97, 9.96, 9.42], [2.48, 12.46, 9.42], [4.02, 11.51, 9.42], [0.94, 13.4, 9.42], [3.44, 13.98, 9.44], [1.52, 10.93, 9.42], [4.98, 9.97, 11.19], [2.48, 12.45, 11.19], [0.0, 12.45, 12.5], [2.49, 9.96, 12.5], [0.0, 9.96, 13.79], [2.49, 12.45, 13.79], [0.0, 9.96, 15.56], [2.49, 12.45, 15.56], [4.04, 11.51, 15.56], [0.94, 13.4, 15.56], [3.44, 14.0, 15.56], [1.55, 10.91, 15.56], [0.0, 9.96, 17.33], [2.49, 12.45, 17.33], [0.0, 12.45, 18.62], [2.49, 9.96, 18.62], [0.06, 9.9, 19.91], [2.44, 12.51, 19.9], [0.02, 9.98, 21.69], [2.51, 12.47, 21.68], [4.04, 11.51, 21.55], [0.99, 13.44, 21.75], [3.46, 14.02, 21.66], [1.56, 10.93, 21.66], [4.95, 10.07, 23.45], [2.58, 12.43, 23.44], [2.47, 9.95, 24.07], [4.97, 17.43, 6.99], [4.96, 14.94, 7.65], [2.48, 17.45, 7.65], [4.97, 14.94, 9.42], [2.48, 17.44, 9.42], [4.02, 16.49, 9.42], [0.94, 18.38, 9.42], [3.44, 18.97, 9.44], [1.52, 15.91, 9.42], [4.98, 14.95, 11.19], [2.48, 17.43, 11.19], [0.0, 17.44, 12.5], [2.49, 14.94, 12.5], [0.0, 14.94, 13.79], [2.49, 17.44, 13.79], [0.0, 14.94, 15.56], [2.49, 17.44, 15.56], [4.04, 16.49, 15.56], [0.94, 18.38, 15.56], [3.44, 18.98, 15.56], [1.55, 15.89, 15.56], [0.0, 14.94, 17.33], [2.49, 17.44, 17.33], [0.0, 17.44, 18.62], [2.49, 14.94, 18.62], [0.06, 14.9, 19.91], [2.45, 17.49, 19.91], [0.02, 14.97, 21.69], [2.51, 17.45, 21.69], [4.04, 16.5, 21.57], [0.99, 18.42, 21.75], [3.46, 19.0, 21.66], [1.56, 15.91, 21.67], [4.96, 15.03, 23.45], [2.57, 17.42, 23.45], [2.47, 14.94, 24.07], [4.51, 10.65, 37.81], [2.85, 10.65, 36.82], [3.68, 12.08, 35.74], [4.51, 10.65, 33.66], [3.68, 12.08, 31.56], [2.85, 10.65, 30.5], [4.51, 10.66, 29.45], [3.67, 12.08, 27.33], [4.51, 13.5, 37.81], [2.85, 13.5, 36.82], [3.68, 14.92, 35.74], [4.51, 13.5, 33.66], [3.68, 14.92, 31.57], [2.85, 13.5, 30.5], [4.51, 13.5, 29.46], [3.69, 14.92, 27.37], [2.01, 12.08, 37.81], [0.36, 12.08, 36.82], [1.19, 13.5, 35.74], [2.02, 12.07, 33.66], [1.19, 13.5, 31.56], [0.36, 12.08, 30.5], [2.02, 12.08, 29.45], [1.18, 13.5, 27.34], [4.51, 16.35, 37.81], [2.85, 16.35, 36.82], [3.68, 17.77, 35.74], [4.51, 16.34, 33.66], [3.68, 17.77, 31.56], [2.85, 16.35, 30.5], [4.51, 16.35, 29.46], [3.67, 17.77, 27.33], [2.01, 14.92, 37.81], [0.36, 14.92, 36.82], [1.19, 16.35, 35.74], [2.02, 14.92, 33.66], [1.19, 16.35, 31.57], [0.35, 14.92, 30.5], [2.01, 14.92, 29.46], [1.18, 16.35, 27.34], [4.51, 19.19, 37.81], [2.85, 19.19, 36.82], [3.68, 0.69, 35.74], [4.51, 19.19, 33.66], [3.68, 0.69, 31.56], [2.85, 19.19, 30.5], [4.51, 19.19, 29.45], [3.68, 0.7, 27.35], [2.01, 17.77, 37.81], [0.36, 17.77, 36.82], [1.19, 19.19, 35.74], [2.02, 17.77, 33.66], [1.19, 19.19, 31.56], [0.36, 17.77, 30.5], [2.02, 17.77, 29.45], [1.18, 19.19, 27.35], [4.51, 2.11, 37.81], [2.85, 2.11, 36.82], [3.68, 3.54, 35.74], [4.51, 2.11, 33.66], [3.68, 3.54, 31.56], [2.85, 2.11, 30.5], [4.51, 2.12, 29.46], [3.68, 3.54, 27.34], [2.01, 0.69, 37.81], [0.36, 0.69, 36.82], [1.19, 2.11, 35.74], [2.02, 0.69, 33.66], [1.19, 2.11, 31.56], [0.36, 0.69, 30.5], [2.01, 0.69, 29.46], [1.18, 2.12, 27.33], [4.51, 4.96, 37.81], [2.85, 4.96, 36.82], [3.68, 6.38, 35.74], [4.51, 4.96, 33.66], [3.68, 6.38, 31.56], [2.84, 4.96, 30.5], [4.51, 4.96, 29.46], [3.68, 6.38, 27.34], [2.01, 3.54, 37.81], [0.36, 3.54, 36.82], [1.19, 4.96, 35.74], [2.02, 3.53, 33.66], [1.19, 4.96, 31.56], [0.36, 3.54, 30.5], [2.01, 3.53, 29.46], [1.17, 4.96, 27.36], [4.51, 7.81, 37.81], [2.85, 7.81, 36.82], [3.68, 9.23, 35.74], [4.51, 7.8, 33.66], [3.68, 9.23, 31.56], [2.85, 7.81, 30.5], [4.51, 7.81, 29.46], [3.68, 9.22, 27.35], [2.01, 6.38, 37.81], [0.36, 6.38, 36.82], [1.19, 7.81, 35.74], [2.02, 6.38, 33.66], [1.19, 7.81, 31.57], [0.36, 6.38, 30.51], [2.01, 6.39, 29.46], [1.19, 7.81, 27.34], [2.01, 9.23, 37.81], [0.36, 9.23, 36.82], [1.19, 10.65, 35.74], [2.02, 9.23, 33.66], [1.19, 10.65, 31.56], [0.36, 9.23, 30.5], [2.01, 9.23, 29.46], [1.18, 10.67, 27.35]], "relaxed_positions_A": [[4.97, 2.48, 6.99], [4.96, 19.92, 7.65], [2.48, 2.5, 7.65], [4.97, 19.93, 9.42], [2.48, 2.49, 9.42], [4.02, 1.54, 9.42], [0.94, 3.44, 9.42], [3.44, 4.02, 9.44], [1.52, 0.96, 9.42], [4.98, 0.01, 11.19], [2.48, 2.48, 11.19], [0.0, 2.49, 12.5], [2.49, 0.0, 12.5], [0.0, 0.0, 13.79], [2.49, 2.49, 13.79], [0.0, 0.0, 15.56], [2.49, 2.49, 15.56], [4.04, 1.55, 15.56], [0.94, 3.44, 15.56], [3.44, 4.04, 15.56], [1.55, 0.94, 15.56], [0.0, 0.0, 17.33], [2.49, 2.49, 17.33], [0.0, 2.49, 18.62], [2.49, 0.0, 18.62], [0.08, 19.85, 19.91], [2.41, 2.57, 19.91], [0.02, 0.03, 21.67], [2.52, 2.51, 21.67], [4.05, 1.56, 21.51], [1.0, 3.49, 21.81], [3.46, 4.06, 21.66], [1.57, 0.97, 21.66], [4.94, 0.13, 23.43], [2.62, 2.45, 23.43], [2.46, 19.89, 24.0], [4.97, 7.47, 6.99], [4.96, 4.97, 7.65], [2.48, 7.48, 7.65], [4.97, 4.98, 9.42], [2.48, 7.47, 9.42], [4.02, 6.52, 9.42], [0.94, 8.42, 9.42], [3.44, 9.0, 9.44], [1.52, 5.95, 9.42], [4.98, 4.99, 11.19], [2.48, 7.47, 11.19], [0.0, 7.47, 12.5], [2.49, 4.98, 12.5], [0.0, 4.98, 13.79], [2.49, 7.47, 13.79], [0.0, 4.98, 15.56], [2.49, 7.47, 15.56], [4.04, 6.53, 15.56], [0.94, 8.42, 15.56], [3.44, 9.02, 15.56], [1.55, 5.93, 15.56], [0.0, 4.98, 17.33], [2.49, 7.47, 17.33], [0.0, 7.47, 18.62], [2.49, 4.98, 18.62], [0.08, 4.9, 19.91], [2.41, 7.55, 19.91], [0.02, 5.01, 21.67], [2.52, 7.49, 21.67], [4.05, 6.54, 21.5], [1.0, 8.47, 21.81], [3.46, 9.04, 21.66], [1.57, 5.95, 21.66], [4.94, 5.11, 23.43], [2.63, 7.43, 23.43], [2.45, 4.95, 24.01], [4.97, 12.45, 6.99], [4.96, 9.96, 7.65], [2.48, 12.46, 7.65], [4.97, 9.96, 9.42], [2.48, 12.46, 9.42], [4.02, 11.51, 9.42], [0.94, 13.4, 9.42], [3.44, 13.98, 9.44], [1.52, 10.93, 9.42], [4.98, 9.97, 11.19], [2.48, 12.45, 11.19], [0.0, 12.45, 12.5], [2.49, 9.96, 12.5], [0.0, 9.96, 13.79], [2.49, 12.45, 13.79], [0.0, 9.96, 15.56], [2.49, 12.45, 15.56], [4.04, 11.51, 15.56], [0.94, 13.4, 15.56], [3.44, 14.0, 15.56], [1.55, 10.91, 15.56], [0.0, 9.96, 17.33], [2.49, 12.45, 17.33], [0.0, 12.45, 18.62], [2.49, 9.96, 18.62], [0.08, 9.88, 19.91], [2.42, 12.53, 19.91], [0.02, 9.99, 21.67], [2.52, 12.47, 21.67], [4.05, 11.52, 21.5], [1.0, 13.45, 21.8], [3.46, 14.02, 21.66], [1.57, 10.93, 21.66], [4.94, 10.1, 23.43], [2.62, 12.41, 23.43], [2.46, 9.93, 24.0], [4.97, 17.43, 6.99], [4.96, 14.94, 7.65], [2.48, 17.45, 7.65], [4.97, 14.94, 9.42], [2.48, 17.44, 9.42], [4.02, 16.49, 9.42], [0.94, 18.38, 9.42], [3.44, 18.97, 9.44], [1.52, 15.91, 9.42], [4.98, 14.95, 11.19], [2.48, 17.43, 11.19], [0.0, 17.44, 12.5], [2.49, 14.94, 12.5], [0.0, 14.94, 13.79], [2.49, 17.44, 13.79], [0.0, 14.94, 15.56], [2.49, 17.44, 15.56], [4.04, 16.49, 15.56], [0.94, 18.38, 15.56], [3.44, 18.98, 15.56], [1.55, 15.89, 15.56], [0.0, 14.94, 17.33], [2.49, 17.44, 17.33], [0.0, 17.44, 18.62], [2.49, 14.94, 18.62], [0.08, 14.87, 19.91], [2.42, 17.51, 19.91], [0.02, 14.97, 21.67], [2.52, 17.45, 21.67], [4.05, 16.5, 21.51], [1.0, 18.43, 21.8], [3.46, 19.0, 21.66], [1.57, 15.91, 21.66], [4.94, 15.07, 23.43], [2.62, 17.39, 23.43], [2.46, 14.91, 24.0], [4.5, 10.66, 37.83], [2.85, 10.66, 36.85], [3.68, 12.08, 35.77], [4.51, 10.65, 33.68], [3.68, 12.08, 31.61], [2.85, 10.65, 30.56], [4.5, 10.66, 29.5], [3.66, 12.08, 27.43], [4.5, 13.5, 37.83], [2.85, 13.5, 36.85], [3.68, 14.93, 35.77], [4.51, 13.5, 33.68], [3.68, 14.93, 31.61], [2.85, 13.5, 30.56], [4.5, 13.5, 29.5], [3.67, 14.93, 27.46], [2.01, 12.08, 37.83], [0.36, 12.08, 36.85], [1.19, 13.51, 35.77], [2.02, 12.08, 33.68], [1.18, 13.5, 31.61], [0.36, 12.08, 30.56], [2.02, 12.08, 29.5], [1.19, 13.5, 27.44], [4.5, 16.35, 37.83], [2.85, 16.35, 36.85], [3.68, 17.78, 35.77], [4.51, 16.35, 33.68], [3.68, 17.77, 31.61], [2.85, 16.35, 30.56], [4.5, 16.35, 29.5], [3.66, 17.77, 27.42], [2.01, 14.93, 37.83], [0.36, 14.93, 36.85], [1.19, 16.35, 35.77], [2.02, 14.92, 33.68], [1.18, 16.35, 31.61], [0.35, 14.93, 30.56], [2.01, 14.93, 29.51], [1.19, 16.35, 27.44], [4.5, 19.2, 37.83], [2.85, 19.2, 36.85], [3.68, 0.7, 35.77], [4.51, 19.19, 33.68], [3.68, 0.69, 31.61], [2.85, 19.2, 30.56], [4.5, 19.19, 29.5], [3.67, 0.69, 27.45], [2.01, 17.77, 37.83], [0.36, 17.77, 36.85], [1.19, 19.2, 35.77], [2.02, 17.77, 33.68], [1.19, 19.19, 31.61], [0.36, 17.77, 30.56], [2.02, 17.77, 29.5], [1.19, 19.2, 27.46], [4.5, 2.12, 37.83], [2.85, 2.12, 36.85], [3.68, 3.54, 35.77], [4.51, 2.11, 33.68], [3.68, 3.54, 31.61], [2.85, 2.12, 30.56], [4.51, 2.12, 29.5], [3.67, 3.54, 27.44], [2.01, 0.69, 37.83], [0.36, 0.7, 36.85], [1.19, 2.12, 35.77], [2.02, 0.69, 33.68], [1.18, 2.12, 31.61], [0.35, 0.69, 30.56], [2.01, 0.69, 29.51], [1.19, 2.12, 27.43], [4.5, 4.96, 37.83], [2.85, 4.97, 36.85], [3.68, 6.39, 35.77], [4.51, 4.96, 33.68], [3.68, 6.39, 31.61], [2.85, 4.96, 30.56], [4.5, 4.96, 29.5], [3.67, 6.38, 27.44], [2.01, 3.54, 37.83], [0.36, 3.54, 36.85], [1.19, 4.97, 35.77], [2.02, 3.54, 33.68], [1.19, 4.96, 31.61], [0.36, 3.54, 30.56], [2.02, 3.54, 29.5], [1.19, 4.96, 27.46], [4.5, 7.81, 37.83], [2.85, 7.81, 36.85], [3.68, 9.24, 35.77], [4.51, 7.81, 33.68], [3.68, 9.23, 31.61], [2.85, 7.81, 30.56], [4.51, 7.81, 29.5], [3.68, 9.23, 27.45], [2.01, 6.39, 37.83], [0.36, 6.39, 36.85], [1.19, 7.81, 35.77], [2.02, 6.38, 33.68], [1.18, 7.81, 31.61], [0.36, 6.38, 30.56], [2.02, 6.39, 29.51], [1.19, 7.81, 27.43], [2.01, 9.23, 37.83], [0.36, 9.24, 36.85], [1.19, 10.66, 35.77], [2.02, 9.23, 33.68], [1.19, 10.66, 31.61], [0.35, 9.23, 30.56], [2.01, 9.23, 29.51], [1.19, 10.65, 27.46]], "largest_force_eV_per_A": 0.056}, "notes_on_the_results": {"warnings": ["KAlF₄'s bare levels, and so the dipole, are those of its partly filled plane, and may be far from a real surface's. So may the line-up, where the crystals hardly bond."]}, "run_times": ["structure search with the learned potential PET-MAD and D3 (256 atoms): 557 s on 16 vCPUs (Intel Xeon).", "r²SCAN+rVV10 potentials and edges of a bulk crystal in our DFT code (12 atoms): 11 s on 16 vCPUs (AMD EPYC).", "HSE06 band edges of a bulk crystal in our DFT code (12 atoms): 6 s on 16 vCPUs (AMD EPYC).", "r²SCAN+rVV10 relaxation of a slab in our DFT code, 5 runs (112 to 256 atoms): 166 to 1,717 s each on 16 vCPUs (Intel Xeon).", "r²SCAN+rVV10 single point of a slab in our DFT code, 2 runs (256 atoms): 356 to 357 s each on 60 vCPUs (Intel Xeon).", "r²SCAN+rVV10 single point of a slab in our DFT code, 3 runs (112 to 144 atoms): 137 to 294 s each on 16 vCPUs (Intel Xeon)."]}